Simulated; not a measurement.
{"series": "Thermal ALD from Co(CO)3(NO) and Si2H6", "what_changes": "the film or its face", "about": "These values are gathered from the members' own records, and the series may have further members that aren't given here. A pair of members is compared in the methods that have both. The methods disagree on it if two put it in opposite orders, each by more than any stated margin, and it's otherwise too close to tell if one is within that margin. Signs are counted likewise. A percentage is null where the mean size is within the margin. Agreement between methods doesn't show that they're right.", "quantities": [{"quantity": "the width of the film's window of self-limited growth up to 400 °C, in K (25 for each temperature in it)", "methods_and_checks": ["Our own mean-field simulations of thermal ALD on one face of the film, every 25 °C from 50 to 650 °C, with rate constants from plane-wave DFT: rev-vdW-DF2's structures and vibrations, and each functional's single points. Doses are 10 Pa of the precursor for 2 s and 100 Pa of each co-reactant for 10 s. optB88-vdW is close kin to rev-vdW-DF2, and RPBE has no dispersion, which can give a molecule a false barrier to landing. The model has only the film's own surface and buries free carbon only where a quantity says so, so it can miss the decomposition that ends a real window. It assumes that by-products never return, so that an uphill cycle can run, that a dose of Si or B limits itself, and that just one layer of a compound film can react in a cycle, and mixes freely. It also assumes that H and a co-reactant's own species don't crowd the precursor's, though in DFT's layers they do. Many windows rest on that, so a note gives rev-vdW-DF2's value with shared crowding where it differs. Each cycle has its own list of steps, whose choice can change a carbon-bearing precursor's growth hundreds of times, and decide whether there is any. A full layer can jam, since a step's products need their whole size in it, which can give a false lack of growth. Growth can be very sensitive to those sizes: making one residue 7% smaller cut one cycle's a hundredfold, and giving fragments that differ only in H their own sizes, in place of one, moved some onsets by over 200 K, in several functionals alike. Growth counts as the film's where it's near its composition, the precursor doesn't go on depositing with its residues, and no one foreign solid stays favoured, with over one atom a nm² of its foreign elements on the face, through all the doses (in unlimited growth, the precursor's) of the last cycle, or of most of the last ones where they swing. One usually is after some dose, so a real film may be impure. Growth doesn't count as self-limited where a longer dose of the precursor, or of a co-reactant with Al or Zn, was found to raise the deposit steeply, to several layers. All four functionals put every checked deposition from a halide, a carbonyl or RuO4 too far uphill, by about half of its enthalpy's mean size, so a lack of growth, or etching, may be false even where they agree. This model missed our pass mark against published processes (70% of each outcome right, and temperatures within 50 K, better than guessing their median and 75% in order). So did an earlier version, whose cases guided its changes. It ran at its own doses, on flat faces, and is fitted to no case, but wasn't built blind to any. Growth counted, self-limited or not, at any temperature that the paper tried, unless one foreign solid stayed favoured. The figures are rev-vdW-DF2's. Its new cases are too few for a pass. Of 6 processes that grew the metal, it grew it in 3, but all of those are just old cases with one more dose. In 6 that grew an oxide or a nitride, it grew no metal, but nothing else either. For 7 precursors, its temperatures of decomposition were a mean 219 K from the published ones (42% of the absolute temperature; +162 K with its sign), or 120 K (23%; +40 K) if their carbon can become graphite, against 85 K for guessing their median. Many of the published ones are only upper bounds, and one is disputed. On the old cases, which are no test of the changes, it grew the metal in 19 of the 24 that did (RPBE in 4, and rev-vdW-DF2 in 2 if every adsorbate crowds every other), and wrongly in 3 of the 11 that didn't. It was off by 78 K (16%; +58 K) in 18 lowest reported temperatures of growth, against 47 K for guessing, and by 267 K (50%; +255 K) in 8 of decomposition, or 126 K (24%; +37 K) with graphite, against 86 K. Temperatures outside 50 to 650 °C count as those ends, and without graphite 9 of the 15 precursors didn't decompose below 650 °C. Most of the processes that grew the metal burn the ligands of Ru, Rh or Ir, and none confirms the model's growth from a chloride, or of a silicide or an aluminide. The model also missed our pass mark on published processes for Co, Cu, Ni, Pt, W and four nitrides, with no silicide or aluminide among them. They were listed beforehand, but the model was then changed after runs on closely related cycles, and a few weren't calculated. In rev-vdW-DF2 it grew the metal in 13 of 15 that did (7 if every adsorbate crowds every other, and 4 in RPBE), though two of those were only a Cu precursor's own decomposition. The count stayed at 13 until more of nitrogen's steps were added, which made it 14, but that came after these results had been seen, so the gain is no test. It grew the metal in just 2 of 12 more that had been set aside as poorer tests. It grew a conducting nitride in 2 of 10 that did, and only from 450 °C. Of 28 that gave an oxide, another nitride or nothing, it wrongly grew the conductor in 11 (4 with that crowding), and nothing in 14. With O₂ or O₃ as the only co-reactant, all 12 processes of Co, Cu, Ni and W really gave oxides, but it gave the metal in 7. It was off by a mean 122 K (23% of the absolute temperature; +89 K with its sign) in 11 lowest reported temperatures of growth, most of all on the nitrides, against 79 K for guessing their median. In 11 temperatures of decomposition, many only bounds and none on Cu or Ni, it was off by 264 K (51%; +264 K), or 135 K (26%; +84 K) with graphite, against 66 K. Those figures count as 650 °C the 2 that didn't grow below that, and the 7 that didn't decompose (1 with graphite)."], "members": [{"member": "CoSi(100)", "note": "Any metal from the precursor by itself grows at this compound face's rates, though it would soon cover the face, so such growth may be false. The precursor's carbon has no sink in the model's main runs, so any that stays shuts the face, and limits the growth by assumption. A lack of deposition by the precursor alone, or a window's upper end, is therefore no sign that it's stable. In the other limit, if its carbon can also become graphite with no barrier, which may be too easy, the precursor alone first goes on depositing at 200 °C in rev-vdW-DF2. Only bare C atoms and chains become graphite, so any other fragments can jam the face, and delay that by over 100 K. Growth counts as self-limited at 250 to 425 °C in RPBE, though it's unlimited at a lower temperature. Only thresholds tell the two apart, so it may still rise in step with the dose. In rev-vdW-DF2 at 400 °C a dose converts or removes nearly all of the main solid in the one layer within reach, so with a deeper reach it might go on. Near or below the simulated amounts of O*, DFT's layers rebuild the face or react, so their saturation is unsure, and a real face may go on reacting.", "rev-vdW-DF2": 0.0, "r²SCAN+rVV10": 0.0, "optB88-vdW": 0.0, "RPBE": 0.0}, {"member": "CoSi₂(110)", "note": "The precursor's carbon has no sink in the model's main runs, so any that stays shuts the face, and limits the growth by assumption. A lack of deposition by the precursor alone, or a window's upper end, is therefore no sign that it's stable. In the other limit, if its carbon can also become graphite with no barrier, which may be too easy, the precursor alone still stops up to 650 °C in rev-vdW-DF2. Other residues, or fragments that don't reach bare C, can still shut the face, so that is no sign of stability either. Near or below the simulated amounts of N* and O*, DFT's layers rebuild the face or react, so their saturation is unsure, and a real face may go on reacting.", "rev-vdW-DF2": 0.0, "r²SCAN+rVV10": 0.0, "optB88-vdW": 0.0, "RPBE": 0.0}, {"member": "CoSi₂(111)", "note": "The precursor's carbon has no sink in the model's main runs, so any that stays shuts the face, and limits the growth by assumption. A lack of deposition by the precursor alone, or a window's upper end, is therefore no sign that it's stable. In the other limit, if its carbon can also become graphite with no barrier, which may be too easy, the precursor alone still stops up to 650 °C in rev-vdW-DF2. Other residues, or fragments that don't reach bare C, can still shut the face, so that is no sign of stability either. Near or below the simulated amounts of N* and O*, DFT's layers rebuild the face or react, so their saturation is unsure, and a real face may go on reacting.", "rev-vdW-DF2": 0.0, "r²SCAN+rVV10": 0.0, "optB88-vdW": 0.0, "RPBE": 0.0}], "agreement": {"margin": 25.0, "all methods but RPBE": {"on_each_member's_sign": {"agree": 0, "disagree": 0, "too_close_to_tell": 3}, "on_each_pair's_order": {"agree": 0, "disagree": 0, "too_close_to_tell": 3}}, "all methods": {"on_each_member's_sign": {"agree": 0, "disagree": 0, "too_close_to_tell": 3}, "on_each_pair's_order": {"agree": 0, "disagree": 0, "too_close_to_tell": 3}}, "r²SCAN+rVV10 against rev-vdW-DF2": {"on_each_member's_sign": {"agree": 0, "disagree": 0, "too_close_to_tell": 3}, "on_each_pair's_order": {"agree": 0, "disagree": 0, "too_close_to_tell": 3}, "mean_difference": 0.0, "mean_absolute_difference_as_percent_of_the_mean_size": null, "mean_absolute_difference_in_changes_between_members_as_percent_of_their_mean_size": null}, "optB88-vdW against rev-vdW-DF2": {"on_each_member's_sign": {"agree": 0, "disagree": 0, "too_close_to_tell": 3}, "on_each_pair's_order": {"agree": 0, "disagree": 0, "too_close_to_tell": 3}, "mean_difference": 0.0, "mean_absolute_difference_as_percent_of_the_mean_size": null, "mean_absolute_difference_in_changes_between_members_as_percent_of_their_mean_size": null}, "RPBE against rev-vdW-DF2": {"on_each_member's_sign": {"agree": 0, "disagree": 0, "too_close_to_tell": 3}, "on_each_pair's_order": {"agree": 0, "disagree": 0, "too_close_to_tell": 3}, "mean_difference": 0.0, "mean_absolute_difference_as_percent_of_the_mean_size": null, "mean_absolute_difference_in_changes_between_members_as_percent_of_their_mean_size": null}}}]}